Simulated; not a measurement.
{"formula": "BaGaO(BO3)", "space_group": "Pccn", "property": "band gap", "method": {"name": "HSE06, without phonons or spin–orbit coupling, but for the values that name the coupling", "program": "dft", "known_error": "In our tests on crystals other than halides to which it gave 4 to 6 eV, HSE06 missed 14 measured band gaps by 0.4 eV on average, nearly always too narrow, and 28 edges of absorption by as much, either way."}, "structure": {"cell": {"a": 9.36, "b": 15.805, "c": 5.94}, "sites": [["Ba", "8e", 0.1146, 0.1458, 0.1218], ["Ga", "8e", 0.2439, 0.5559, 0.1266], ["B", "8e", 0.0266, 0.6435, 0.8698], ["O", "8e", 0.0848, 0.6211, 0.0764], ["O", "8e", 0.0968, 0.6237, 0.6712], ["O", "8e", 0.1014, 0.1847, 0.6359], ["O", "8e", 0.2238, 0.0105, 0.8779]], "relaxed_in": "r²SCAN", "starting_structure": "a guess, made by putting other elements into another crystal's structure, and relaxing or resizing it with learned potentials"}, "values": {"band_gap_eV": 5.77, "gap_type": "direct", "valence_top_at": "Γ", "conduction_bottom_at": "Γ", "least_direct_gap_eV": 5.77, "band_gap_with_spin_orbit_eV": 5.78}, "ground_state": {"method": "r²SCAN", "program": "dft", "energy_above_hull_meV_per_atom": 2, "band_gap_eV": 4.62, "magnetic_order": "none"}, "notes_on_the_results": {"notes": ["The gap with spin–orbit coupling is HSE06's, plus the 0.01 eV that the coupling adds to the gap in r²SCAN on this structure."]}, "run_times": {"this_property": ["HSE06 single point with band energies (56 atoms, 6 k-points, bands at 6 k-points): 47 s on 32 vCPUs (AMD EPYC).", "r²SCAN+SOC single point with band energies (56 atoms, 12 k-points, with a search for the band edges over many further k-points): 68 s on 16 vCPUs (AMD EPYC).", "Together these used 43 vCPU-minutes.", "Of these, the runs added for a study of the band edges with spin–orbit coupling (methods run: r²SCAN+SOC) used 18 vCPU-minutes.", "A calculation may also rest on runs that weren't added for it."]}}